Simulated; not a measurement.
{"material": "Fm-3m Rh(100) on P-4m2 AlInAs₂(001) [zincblende (100)]", "family": "metals on semiconductors and insulators", "design": {"substrate": "AlInAs2", "film": "Rh", "fit": 1}, "method": "One abrupt interface between two stoichiometric slabs in vacuum, at 0 K, with the film strained to the substrate. Indices are on the axes of each space group's standard setting. Each crystal was relaxed beforehand in r²SCAN+rVV10 in VASP. The learned potential PET-MAD ranked its faces and endings, and with D3 chose the arrangement, and but for magnetic metals and some other magnets set the film's thinning and inner displacements and each slab's far face, which DFT holds as they are. r²SCAN+rVV10 in our DFT code (PAW, 480 eV, dipole correction) relaxed up to 6 Å on each side of the interface, and the same atoms of each slab alone, for up to three pairs of endings. The values are those of the pair with the highest work of separation less the cost of its two cuts, which is the potential's less what the bare slabs gain in DFT. Band edges are those of the unstrained bulk crystals in HSE06, plus any spin–orbit shift from r²SCAN in VASP, lined up by the atoms' potentials in each slab's middle, and followed to the interface along any field there.", "check_against_measurements": {"summary": "The barriers were compared with published measurements on 249 pairs, whatever face was measured and with a pair's two barriers related by its measured gap, and were 0.45 eV off for electrons and 0.53 for holes (root mean square), with the largest misses on wide gaps. Their differences between two substrates under one metal beat predicting none, though for electrons only narrowly without the gaps of over 5 eV, but those between two metals on one substrate didn't: they were 0.44 eV off against 0.38, though 70% of those measured at 0.2 eV or more had the right sign. The works were compared with those of 62 pairs, mostly from liquid drops on ceramics or glass and then raised by 28% (the median by which the solid metals' calculated surface energies exceed their liquids' measured surface tensions), and were 0.76 J/m² too high on average, most of all on nitrides, SiC and diamond, and their differences were worse than predicting none (1.04 against 0.54 J/m²). The dipole is unchecked. Where two metals' barriers were calculated to differ by 0.65 eV or more, the measured difference was typically a third of that, so a ranking of metals is the calculation's, and may not hold in real contacts. The 25 electron barriers that were calculated at 0.6 eV or less, with 1.5 eV or more for holes, were 0.5 eV too low on average. About a fifth of the library was added after this comparison: most of its magnets, ordered alloys and semimetals, every crystal of over 24 atoms, and those with Pr, Nd or a noble gas. Eleven electron barriers with those metals, seven of them Cr's, were then 0.77 eV off, or 0.43 without Cr on BN, which was 2.2 eV too low. Three more were stopped unfinished.", "properties": {"electron barrier": {"bar": "missed, with an error in a change of substrate of 0.63 eV, against a bar of 0.40 and 1.31 for predicting no change", "least_change_taken_as_resolved": "0.65 eV"}, "hole barrier": {"bar": "missed, with an error in a change of substrate of 0.80 eV, against a bar of 0.40 and 1.71 for predicting no change", "least_change_taken_as_resolved": "0.8 eV"}}, "failed": {"a barrier's change between two metals on one substrate": "an error of 0.44 eV, against a bar of 0.40 and 0.38 for predicting no change", "work of separation": "an error in a change of 1.04 J/m², against a bar of 0.45 and 0.54 for predicting no change"}}, "warnings": ["Under this face, AlInAs₂'s ordered cell has planes with unlike shares of In and Al, where a random alloy's are alike. So its bare levels and the values belong to this ordering and ending, and needn't be the alloy's.", "AlInAs₂ is a small ordered cell, which stands for a crystal whose mixed atoms are usually disordered. Its gap and band edges may differ from a random one's by a few tenths of an eV.", "Nothing tests how far the two crystals would react in time, or whether this interface could be grown. Other faces, endings or oxygen contents can give very different values."], "caution": "Some of these results are doubtful; see the notes after them.", "substrate": {"formula": "AlInAs2", "space_group": "P-4m2", "lattice_lengths_A": [4.14, 4.14, 5.898], "face": "(001)", "cells_in_the_ending": 2, "outer_planes_before_relaxing": "In, As₂ at 1.6 Å, Al₂ at 2.9 Å", "on_the_relaxed_bare_face": "each element's outermost atom lies at a depth of 0.0 Å for In, 0.3 Å for As and 1.7 Å for Al", "hse06_gap_eV": 1.4, "r2scan_rvv10_gap_without_spin_orbit_coupling_eV": 1.22, "spin_orbit_coupling_included": true, "bare_ionisation_energy_eV": 4.91, "bare_electron_affinity_eV": 3.51}, "film": {"formula": "Rh", "space_group": "Fm-3m", "lattice_lengths_A": [3.795, 3.795, 3.795], "face": "(100)", "cells_in_the_ending": 1, "outer_planes_before_relaxing": "Rh, Rh at 1.9 Å", "note": "The lattice lengths are the unstrained crystal's, and the bare levels the strained film's.", "bare_work_function_eV": 5.19}, "fit": "5 cells of Rh(100) on 2 of AlInAs₂(001), with [031] along [110], in 34.3 Å² and 67 atoms; the film is strained by −2.4% and −2.4% in the plane and +2.1% along its normal", "values": {"electron_barrier_eV": 0.57, "hole_barrier_eV": 0.82, "work_of_separation_J_per_m2": 2.78, "shortest_distance_across_A": 2.38, "interface_dipole_eV": 1.11}, "standard_errors": {}, "definitions": {"electron_barrier_eV": "The substrate's conduction edge less the Fermi level.", "hole_barrier_eV": "The Fermi level less the substrate's valence edge.", "work_of_separation_J_per_m2": "The energy to part the interface into two relaxed slabs, with the film still strained.", "shortest_distance_across_A": "The shortest distance between an atom of the substrate and one of the film.", "interface_dipole_eV": "How far joining raises the film's levels against the substrate's, from where a common vacuum level puts them."}, "search": ["the learned potential PET-MAD, with D3's dispersion, relaxed 32 placings, and has a work of separation of 2.76 J/m² for this one", "AlInAs₂(001) is made neutral by a partly filled outer plane, and ends, before relaxing and in 2 cells of its face, in In, As₂ at 1.6 Å, Al₂ at 2.9 Å", "AlInAs₂'s indices are on its ordered cell's axes, and its (001) is the (100) face of its parent zincblende"], "other_endings": [], "bonding": "shortest distance across 2.38 Å (Rh–As, the film's atom first); contacts within 1.17 times their covalent radii and 0.7 Å of both atoms' shortest: Rh–As 17.5 per nm² at 2.38–2.53 Å, Rh–Al 2.9 per nm² at 2.53 Å, Rh–In 11.7 per nm² at 2.65–2.93 Å", "structure": {"cell_A": [[4.14, 4.14, 0.0], [-4.14, 4.14, 0.0], [0.0, 0.0, 48.0]], "symbols": "In As As Al Al As As In In As As Al Al As As In In As As Al Al As As In In As As Al Al As As In Rh Rh Rh Rh Rh Rh Rh Rh Rh Rh Rh Rh Rh Rh Rh Rh Rh Rh Rh Rh Rh Rh Rh Rh Rh Rh Rh Rh Rh Rh Rh Rh Rh Rh Rh", "substrate_atoms": 32, "positions_from_the_learned_potential_A": [[-0.0, 0.01, 6.95], [0.0, 5.82, 7.15], [-0.0, 2.47, 7.15], [-2.07, 6.21, 8.58], [2.07, 6.21, 8.58], [2.09, 4.14, 9.95], [-2.09, 4.14, 9.95], [0.0, 0.0, 11.55], [0.0, 4.14, 11.55], [0.0, 6.21, 13.15], [0.0, 2.07, 13.15], [2.07, 2.07, 14.5], [2.07, 6.21, 14.5], [2.07, 4.14, 15.84], [-2.07, 4.14, 15.84], [0.0, 0.0, 17.45], [0.0, 4.14, 17.45], [0.0, 6.21, 19.05], [0.0, 2.07, 19.05], [2.07, 2.07, 20.39], [2.07, 6.21, 20.39], [2.07, 4.14, 21.74], [-2.07, 4.14, 21.74], [0.0, 0.0, 23.34], [0.0, 4.14, 23.34], [0.03, 6.2, 24.97], [-0.21, 2.09, 24.96], [-2.18, 5.98, 26.08], [1.86, 6.07, 26.68], [2.2, 3.8, 27.52], [-3.31, 4.65, 27.96], [-0.51, 3.93, 27.45], [-2.36, 2.9, 41.05], [-3.19, 4.56, 39.18], [0.12, 2.07, 37.25], [-3.19, 4.56, 35.32], [0.12, 2.08, 33.39], [-3.18, 4.53, 31.47], [0.1, 2.08, 29.6], [0.13, 2.07, 41.05], [-0.7, 3.73, 39.18], [-1.53, 5.39, 37.25], [-0.7, 3.73, 35.32], [-1.53, 5.4, 33.4], [-0.73, 3.74, 31.47], [-1.54, 5.34, 29.58], [0.95, 4.56, 41.05], [0.12, 6.21, 39.18], [3.44, 3.73, 37.25], [0.12, 6.21, 35.32], [3.44, 3.73, 33.39], [0.15, 6.22, 31.45], [3.45, 3.66, 29.56], [3.44, 3.73, 41.05], [2.61, 5.38, 39.18], [-2.36, 2.9, 37.25], [2.61, 5.39, 35.32], [-2.36, 2.9, 33.39], [2.6, 5.4, 31.46], [-2.34, 2.76, 29.05], [-1.53, 5.38, 41.05], [1.78, 2.9, 39.18], [0.95, 4.56, 37.25], [1.78, 2.9, 35.32], [0.96, 4.56, 33.38], [1.78, 2.89, 31.49], [0.96, 4.54, 29.58]], "relaxed_positions_A": [[-0.0, 0.01, 6.95], [0.0, 5.82, 7.15], [-0.0, 2.47, 7.15], [-2.07, 6.21, 8.58], [2.07, 6.21, 8.58], [2.09, 4.14, 9.95], [-2.09, 4.14, 9.95], [0.0, 0.0, 11.55], [0.0, 4.14, 11.55], [0.0, 6.21, 13.15], [0.0, 2.07, 13.15], [2.07, 2.07, 14.5], [2.07, 6.21, 14.5], [2.07, 4.14, 15.84], [-2.07, 4.14, 15.84], [0.0, 0.0, 17.45], [0.0, 4.14, 17.45], [0.0, 6.21, 19.05], [0.0, 2.07, 19.05], [2.07, 2.07, 20.39], [2.07, 6.21, 20.39], [2.07, 4.14, 21.74], [-2.07, 4.14, 21.74], [0.0, 0.0, 23.34], [0.0, 4.14, 23.34], [-0.02, 6.19, 25.0], [-0.25, 2.08, 24.92], [-2.25, 6.04, 26.1], [1.89, 6.1, 26.65], [2.22, 3.86, 27.53], [-3.22, 4.68, 28.0], [-0.47, 3.96, 27.52], [-2.31, 2.89, 41.12], [-3.14, 4.55, 39.24], [0.17, 2.07, 37.32], [-3.15, 4.55, 35.38], [0.16, 2.06, 33.44], [-3.15, 4.52, 31.52], [0.15, 2.08, 29.67], [0.17, 2.06, 41.12], [-0.66, 3.72, 39.24], [-1.49, 5.38, 37.32], [-0.66, 3.72, 35.38], [-1.49, 5.39, 33.46], [-0.68, 3.72, 31.54], [-1.49, 5.34, 29.65], [1.0, 4.55, 41.12], [0.17, 6.2, 39.24], [3.48, 3.72, 37.32], [0.17, 6.21, 35.38], [3.48, 3.72, 33.45], [0.18, 6.2, 31.52], [3.49, 3.67, 29.59], [3.48, 3.72, 41.12], [2.65, 5.38, 39.24], [-2.32, 2.89, 37.32], [2.65, 5.38, 35.38], [-2.32, 2.89, 33.45], [2.64, 5.4, 31.52], [-2.3, 2.76, 29.05], [-1.49, 5.38, 41.12], [1.82, 2.89, 39.24], [0.99, 4.55, 37.32], [1.82, 2.89, 35.38], [1.0, 4.55, 33.45], [1.82, 2.9, 31.54], [1.01, 4.55, 29.64]], "largest_force_eV_per_A": 0.015}, "notes_on_the_results": {"known_limit": "Against measurements of liquid metals on crystals with a gap, this method's works of separation did worse than predicting no change. They are those of ideal, clean faces, and can be many times the measured ones, above all on diamond, SiC and nitrides. ", "warnings": ["AlInAs₂'s bare levels, and so the dipole, are those of its partly filled plane, and may be far from a real surface's. So may the line-up, where the crystals hardly bond.", "The joined cell has rearranged, moving an atom of In in AlInAs₂ by 1.8 Å, and another search could end elsewhere.", "Alone, the slab of AlInAs₂ has rearranged, moving an atom of In by 1.2 Å. Its bare levels are that slab's, and the work is measured against it."]}, "run_times": ["structure search with the learned potential PET-MAD and D3 (67 atoms): 104 s on 16 vCPUs (Intel Xeon).", "r²SCAN+rVV10 potentials and edges of a bulk crystal in our DFT code (4 atoms): 4 s on 16 vCPUs (AMD EPYC).", "HSE06 band edges of a bulk crystal in our DFT code (4 atoms): 7 s on 16 vCPUs (AMD EPYC).", "r²SCAN+rVV10 relaxation of a slab in our DFT code, 3 runs (32 to 67 atoms): 47 to 345 s each on 16 vCPUs (AMD EPYC, Intel Xeon).", "r²SCAN+rVV10 single point of a slab in our DFT code, 3 runs (32 to 67 atoms): 31 to 231 s each on 16 vCPUs (AMD EPYC, Intel Xeon)."]}